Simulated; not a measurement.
{"formula": "La3AlTiSe7", "space_group": "P6_3", "property": "effective masses", "method": {"name": "r²SCAN+rVV10 without spin–orbit coupling or phonons, as the bare bands' conductivity masses, averaged over each edge's carriers at 300 K", "program": "The DFT code and BoltzTraP2 26.3.1", "known_error": "We have no test on magnets, whose masses depend strongly on the functional."}, "notes": ["A carrier's mass is the harmonic mean over directions.", "The distance to the next band is the least at one k-point, among the states within 0.1 eV of the edge.", "The masses are averaged over magnetic domains.", "A density-of-states mass is that of one band with both spins which would hold as many carriers.", "The moments are held in their order, which a real crystal may have lost at 300 K. Another order, even of nearly the same energy, can halve or double a heavy mass.", "Coordinates of k are in the reciprocal axes of the conventional cell.", "The remaining notes are on the crystal's structure and ground state.", "r²SCAN+rVV10 can choose the wrong magnetic order, or give one to a crystal that really has none."], "caution": "Some of these results are doubtful; see the notes after them.", "structure": {"cell": {"a": 10.405, "c": 6.571}, "sites": [["La", "6c", 0.1603, 0.3776, 0], ["Al", "2b", "1/3", "2/3", 0.419], ["Ti", "2a", 0, 0, 0.3238], ["Se", "2b", "1/3", "2/3", 0.7788], ["Se", "6c", 0.0897, 0.5639, 0.2805], ["Se", "6c", 0.1016, 0.2351, 0.5757]], "relaxed_in": "r²SCAN+rVV10", "starting_structure": "a guess, made by putting other elements into another crystal's structure, and relaxing or resizing it with learned potentials"}, "values": {"electron_mass_mₑ": 2.1, "electron_masses_by_direction_mₑ": {"in the ab plane": 25, "along c": 0.75}, "electron_density_of_states_mass_mₑ": 4.0, "effective_density_of_conduction_states_at_300_K_per_cm3": 2e+20, "conduction_bottom_at": "near k = (0, 0, 0.31)", "distance_to_the_next_conduction_band_of_its_spin_eV": 0.46, "distance_to_the_conduction_bottom_of_the_other_spin_eV": 0.36, "hole_mass_mₑ": 1.9, "hole_masses_by_direction_mₑ": {"in the ab plane": 19, "along c": 0.67}, "hole_density_of_states_mass_mₑ": 4.1, "effective_density_of_valence_states_at_300_K_per_cm3": 2e+20, "valence_top_at": "near k = (0.48, 0.03, 0.39)", "distance_to_the_next_valence_band_of_its_spin_eV": 0.0, "distance_to_the_valence_top_of_the_other_spin_eV": 1.36}, "ground_state": {"method": "r²SCAN+rVV10", "program": "dft", "energy_above_hull_meV_per_atom": 0, "magnetic_order": "ferromagnetic", "kind_of_order_is_decided_in_this_method": false}, "notes_on_the_results": {"notes": ["HSE06 puts the conduction bottom at M, so the electrons' masses may differ from these.", "The gap of these bands, 0.27 eV, is well under HSE06's, 1.31, but HSE06 can overstate the gaps of such compounds, so either may be the nearer.", "The real crystal may be a metal, without these band edges.", "The remaining notes are on the crystal's structure and ground state.", "The crystal's relaxation began in space group P3 with 24 atoms in the primitive cell, and ended within 0.03 Å of the higher symmetry of space group P6_3.", "The magnetic order is undecided, since the lowest states are too close to rank with confidence.", "A distortion to a lower symmetry strains the crystal by up to 0.5% and shifts atoms by up to 0.05 Å, which is averaged out in the structure that is given.", "Calculated moments can open a gap as narrow as this crystal's in one that is really a metal, as r²SCAN's do in TaSe₂, though a real gap may also be wider."]}, "run_times": {"this_property": ["r²SCAN+rVV10 single point with band energies, 7 runs (24 atoms, 72 k-points, spin-polarised): from 56 s (bands at 2 k-points) to 7.3 min (bands at 268 k-points) on 16 vCPUs (AMD EPYC), summing to 34 min.", "BoltzTraP2, band interpolation and Boltzmann transport (24 atoms, 7 bands, 751 irreducible k-points): 16 s on 4 vCPUs (AMD EPYC).", "Together these used 9.2 vCPU-hours."]}}